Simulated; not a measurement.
{"material": "P-3m1 Er₂O₂Se(01-11) on P-4m2 Ga₂AsP(100) [zincblende (110)]", "family": "junctions of semiconductors and insulators", "design": {"substrate": "Ga2AsP", "film": "Er2O2Se", "fit": 1}, "method": "One abrupt interface between two stoichiometric slabs in vacuum, at 0 K, with the film strained to the substrate. Indices are on the axes of each space group's standard setting. Each crystal was relaxed beforehand in r²SCAN+rVV10 in VASP. The learned potential PET-MAD ranked its faces and endings, and with D3 chose the arrangement, and but for magnetic metals and some other magnets set the film's thinning and inner displacements and each slab's far face, which DFT holds as they are. r²SCAN+rVV10 in our DFT code (PAW, 480 eV, dipole correction) relaxed up to 6 Å on each side of the interface, and the same atoms of each slab alone, for up to three pairs of endings. The values are those of the pair with the highest work of separation less the cost of its two cuts, which is the potential's less what the bare slabs gain in DFT. Band edges are those of the unstrained bulk crystals in HSE06, plus any spin–orbit shift from r²SCAN in VASP, lined up by the atoms' potentials in each slab's middle, and followed to the interface along any field there.", "check_against_measurements": {"summary": "The valence offsets were compared with published measurements on 103 pairs, whatever face was measured, and the conduction offsets on 40, many of them derived from measured gaps. They were 0.91 and 0.93 eV off (root mean square). Half of the valence offsets were within 0.38 eV, but 19 missed by over 1 eV, and the worst by 3.9 eV. Sorted afterwards, those with a face that is said to be made neutral by a partly filled plane, or with a warning of a field, did no better than predicting no change, and those with a gap of over 6 eV were about 1.2 eV off. The work and the dipole are unchecked. About a fifth of the library was added after this comparison: most of its magnets, ordered alloys and semimetals, every crystal of over 24 atoms, and those with Pr, Nd or a noble gas.", "properties": {"valence offset": {"bar": "missed, with a mean error in a change of 0.92 eV, against a bar of 0.35 and 1.76 for predicting no change", "least_change_taken_as_resolved": "0.95 eV"}, "conduction offset": {"bar": "missed, with a mean error in a change of 0.70 eV, against a bar of 0.35 and 1.42 for predicting no change", "least_change_taken_as_resolved": "0.95 eV"}}}, "known_limit": "Where our DFT code holds a lanthanide's 4f shell in the core, it uses pslibrary's PAW files with an added f projector. That projector was set by agreement with VASP, so a repeat in VASP isn't wholly independent.", "warnings": ["Under this face, Ga₂AsP's ordered cell has planes with unlike shares of As and P, where a random alloy's are alike. So its bare levels and the values belong to this ordering and ending, and needn't be the alloy's.", "The 4f electrons of Er are held in the core, as for a trivalent atom, by pslibrary's PAW files with an added f projector that was set by agreement with VASP.", "Ga₂AsP is a small ordered cell, which stands for a crystal whose mixed atoms are usually disordered. Its gap and band edges may differ from a random one's by a few tenths of an eV.", "Nothing tests how far the two crystals would react in time, or whether this interface could be grown. Other faces, endings or oxygen contents can give very different values."], "substrate": {"formula": "Ga2AsP", "space_group": "P-4m2", "lattice_lengths_A": [3.912, 3.912, 5.561], "face": "(100)", "cells_in_the_ending": 1, "outer_planes_before_relaxing": "GaP, GaAs at 2.0 Å", "on_the_relaxed_bare_face": "each element's outermost atom lies at a depth of 0.0 Å for P, 0.5 Å for Ga and 2.1 Å for As", "hse06_gap_eV": 1.76, "r2scan_rvv10_gap_without_spin_orbit_coupling_eV": 1.45, "spin_orbit_coupling_included": true, "bare_ionisation_energy_eV": 5.4, "bare_electron_affinity_eV": 3.64}, "film": {"formula": "Er2O2Se", "space_group": "P-3m1", "lattice_lengths_A": [3.767, 3.767, 6.712], "face": "(01-11)", "cells_in_the_ending": 1, "outer_planes_before_relaxing": "O, Er₂Se at 0.9 Å, O at 1.7 Å, O at 2.9 Å", "on_the_relaxed_bare_face": "each element's outermost atom lies at a depth of 0.0 Å for O, 0.5 Å for Se and 0.6 Å for Er", "note": "The lattice lengths are the unstrained crystal's, and the bare levels the strained film's.", "hse06_gap_eV": 2.97, "r2scan_rvv10_gap_without_spin_orbit_coupling_eV": 2.5, "spin_orbit_coupling_included": true, "bare_ionisation_energy_eV": 5.27, "bare_electron_affinity_eV": 2.3}, "fit": "3 cells of Er₂O₂Se(01-11) on 4 of Ga₂AsP(100), with [10-1-1] along [021], in 87.0 Å² and 201 atoms; the film is strained by +4.9% and −1.6% in the plane and −0.8% along its normal", "values": {"valence_offset_eV": -1.1, "conduction_offset_eV": 0.11, "work_of_separation_J_per_m2": 0.9, "shortest_distance_across_A": 2.03, "interface_dipole_eV": -1.23, "alignment": "between types I and II, as the two conduction edges are nearly level"}, "standard_errors": {}, "definitions": {"valence_offset_eV": "The film's valence edge less the substrate's.", "conduction_offset_eV": "The film's conduction edge less the substrate's.", "work_of_separation_J_per_m2": "The energy to part the interface into two relaxed slabs, with the film still strained.", "shortest_distance_across_A": "The shortest distance between an atom of the substrate and one of the film.", "interface_dipole_eV": "How far joining raises the film's levels against the substrate's, from where a common vacuum level puts them."}, "search": ["the learned potential PET-MAD, with D3's dispersion, relaxed 32 placings of 2 pairs of endings, and has a work of separation of 0.89 J/m² for this one", "Ga₂AsP ends, before relaxing and in one cell of its face, in GaP, GaAs at 2.0 Å", "Er₂O₂Se ends, before relaxing and in one cell of its face, in O, Er₂Se at 0.9 Å, O at 1.7 Å, O at 2.9 Å", "Ga₂AsP's indices are on its ordered cell's axes, and its (100) is the (110) face of its parent zincblende", "the potential has no spin, and was given Y in place of Er"], "other_endings": ["in the same DFT with Ga₂AsP ending in GaAs, GaP at 2.0 Å, which ranks 0.20 J/m² behind: valence offset −0.54 eV, conduction offset +0.67 eV, dipole −0.65 eV and work of separation 0.69 J/m², with a bare ionisation energy of 5.38 eV for Ga₂AsP and O–Ga nearest across (its joined cell's furthest atom, of Ga, moved 0.68 Å)"], "bonding": "shortest distance across 2.03 Å (O–Ga, the film's atom first); contacts within 1.17 times their covalent radii and 0.7 Å of both atoms' shortest: O–Ga 2.3 per nm² at 2.03–2.04 Å, Se–Ga 2.3 per nm² at 2.60–2.67 Å, Er–P 4.6 per nm² at 2.79–2.93 Å", "structure": {"cell_A": [[7.824, 5.561, 0.0], [-7.824, 5.561, 0.0], [0.0, 0.0, 56.0]], "symbols": "Ga As Ga P Ga As Ga P Ga As Ga P Ga As Ga P Ga As Ga P Ga As Ga P Ga As Ga P Ga As Ga P Ga As Ga P Ga As Ga P Ga As Ga P Ga As Ga P Ga As Ga P Ga As Ga P Ga As Ga P Ga As Ga P Ga As Ga P Ga As Ga P Ga As Ga P Ga As Ga P Ga As Ga P Ga As Ga P Ga As Ga P Ga As Ga P O Er Se Er O O Er Se Er O O Er Se Er O O Er Se Er O O Er Se Er O O Er Se Er O O Er Se Er O O Er Se Er O O Er Se Er O O Er Se Er O O Er Se Er O O Er Se Er O O Er Se Er O O Er Se Er O O Er Se Er O O Er Se Er O O Er Se Er O O Er Se Er O O Er Se Er O O Er Se Er O O Er Se Er O", "substrate_atoms": 96, "positions_from_the_learned_potential_A": [[5.87, 4.55, 7.3], [-3.91, 5.73, 6.56], [-3.91, 7.0, 8.68], [-1.95, 8.34, 8.83], [-1.95, 9.71, 10.78], [-3.91, 5.6, 10.72], [-3.91, 7.0, 12.71], [-1.96, 8.34, 12.71], [-1.96, 9.68, 14.66], [-3.91, 5.56, 14.66], [-3.91, 7.0, 16.62], [-1.96, 8.34, 16.62], [-1.96, 9.68, 18.58], [-3.91, 5.56, 18.58], [-3.91, 7.0, 20.53], [-1.96, 8.34, 20.53], [-1.96, 9.68, 22.49], [-3.91, 5.56, 22.49], [-3.9, 7.0, 24.44], [-1.97, 8.33, 24.43], [5.76, 4.11, 26.38], [-3.82, 5.52, 26.35], [-3.93, 7.0, 28.26], [-2.05, 8.48, 28.41], [1.96, 4.55, 7.3], [0.0, 0.17, 6.56], [0.01, 1.43, 8.68], [1.96, 2.78, 8.83], [1.96, 4.15, 10.78], [0.0, 0.04, 10.72], [0.0, 1.44, 12.71], [1.96, 2.78, 12.71], [1.96, 4.12, 14.66], [0.0, 0.0, 14.66], [0.0, 1.44, 16.62], [1.96, 2.78, 16.62], [1.96, 4.12, 18.58], [0.0, 0.0, 18.58], [0.0, 1.44, 20.53], [1.96, 2.78, 20.53], [1.96, 4.12, 22.49], [0.0, 0.0, 22.49], [-0.02, 1.47, 24.42], [1.96, 2.79, 24.44], [1.93, 4.1, 26.43], [-0.06, 11.02, 26.26], [0.03, 1.26, 28.2], [1.92, 2.63, 28.24], [-5.87, 4.55, 7.3], [0.0, 5.73, 6.56], [0.01, 7.0, 8.68], [1.96, 8.34, 8.83], [1.96, 9.71, 10.78], [0.0, 5.6, 10.72], [-0.0, 7.0, 12.71], [1.96, 8.34, 12.71], [1.96, 9.68, 14.66], [-0.0, 5.56, 14.66], [-0.0, 7.0, 16.62], [1.96, 8.34, 16.62], [1.96, 9.68, 18.58], [-0.0, 5.56, 18.58], [-0.0, 7.0, 20.53], [1.96, 8.34, 20.53], [1.96, 9.68, 22.49], [-0.0, 5.56, 22.49], [-0.02, 6.95, 24.51], [1.95, 8.28, 24.35], [-5.83, 4.2, 26.14], [0.01, 5.58, 26.57], [0.01, 7.44, 28.23], [1.96, 8.68, 28.12], [-1.96, 4.55, 7.3], [3.91, 5.73, 6.56], [3.92, 7.0, 8.68], [-1.95, 2.78, 8.83], [-1.95, 4.15, 10.78], [3.92, 5.6, 10.72], [3.91, 7.0, 12.71], [-1.96, 2.78, 12.71], [-1.96, 4.12, 14.66], [3.91, 5.56, 14.66], [3.91, 7.0, 16.62], [-1.96, 2.78, 16.62], [-1.96, 4.12, 18.58], [3.91, 5.56, 18.58], [3.91, 7.0, 20.53], [-1.96, 2.78, 20.53], [-1.96, 4.12, 22.49], [3.91, 5.56, 22.49], [3.92, 6.96, 24.49], [-1.96, 2.78, 24.44], [-1.88, 4.06, 26.45], [3.85, 5.58, 26.53], [3.86, 7.37, 28.27], [-1.85, 2.75, 28.44], [0.39, 3.92, 49.44], [-0.63, 5.78, 48.84], [-3.1, 3.92, 48.93], [2.42, 3.92, 48.48], [1.43, 5.78, 47.73], [-1.17, 5.78, 46.65], [-2.22, 3.92, 45.92], [3.27, 3.92, 45.73], [0.9, 5.78, 45.58], [-0.14, 3.93, 44.87], [-2.67, 3.9, 43.63], [-3.7, 5.73, 42.91], [1.77, 5.78, 42.78], [-0.57, 3.97, 42.66], [-1.61, 5.8, 41.93], [-4.16, 5.75, 40.72], [2.63, 5.73, 40.0], [0.28, 3.92, 39.87], [-2.07, 5.82, 39.75], [-3.11, 3.94, 39.02], [2.16, 5.75, 37.81], [1.13, 3.88, 37.09], [-1.22, 5.78, 36.96], [-3.56, 3.97, 36.84], [3.22, 3.94, 36.11], [0.66, 3.89, 34.87], [-0.37, 5.78, 34.18], [-2.74, 3.92, 33.94], [2.78, 3.92, 33.89], [1.73, 5.8, 33.22], [-0.88, 5.83, 32.02], [-1.75, 3.9, 31.18], [3.63, 7.54, 30.92], [1.28, 5.74, 31.07], [0.3, 3.96, 30.57], [0.39, 7.63, 49.44], [-0.63, 9.48, 48.84], [-3.1, 7.63, 48.93], [2.42, 7.63, 48.48], [1.43, 9.48, 47.73], [-1.17, 9.48, 46.65], [-2.22, 7.63, 45.92], [3.27, 7.63, 45.73], [0.9, 9.49, 45.58], [-0.14, 7.64, 44.87], [-2.67, 7.61, 43.63], [4.12, 3.88, 42.91], [1.77, 9.48, 42.78], [-0.57, 7.67, 42.66], [-1.61, 9.5, 41.93], [3.66, 3.9, 40.72], [-5.2, 3.88, 40.0], [0.28, 7.63, 39.87], [-2.07, 9.53, 39.75], [-3.11, 7.65, 39.02], [2.16, 9.46, 37.81], [1.13, 7.59, 37.09], [-1.22, 9.48, 36.96], [-3.56, 7.67, 36.84], [3.22, 7.65, 36.11], [0.68, 7.68, 34.86], [-0.35, 9.49, 34.1], [-2.72, 7.63, 33.98], [2.77, 7.66, 33.88], [1.77, 9.52, 32.99], [-0.79, 9.52, 31.86], [-1.86, 7.66, 31.19], [-4.08, 5.76, 30.52], [1.21, 9.5, 30.75], [0.24, 7.49, 30.23], [-7.43, 5.78, 49.44], [-0.63, 2.07, 48.84], [4.72, 5.77, 48.93], [-5.41, 5.78, 48.48], [1.43, 2.07, 47.73], [-1.17, 2.07, 46.65], [5.6, 5.77, 45.92], [-4.55, 5.77, 45.73], [0.9, 2.07, 45.58], [-0.14, 0.22, 44.87], [5.16, 5.75, 43.63], [4.12, 7.59, 42.91], [1.77, 2.07, 42.78], [7.25, 5.82, 42.66], [-1.61, 2.09, 41.93], [3.66, 7.61, 40.72], [2.63, 2.02, 40.0], [0.28, 0.21, 39.87], [-2.07, 2.11, 39.75], [4.72, 5.8, 39.02], [2.16, 2.05, 37.81], [-6.69, 5.73, 37.09], [-1.22, 2.07, 36.96], [4.26, 5.82, 36.84], [-4.6, 5.8, 36.11], [-7.13, 5.74, 34.87], [-0.36, 2.04, 34.15], [5.13, 5.78, 33.98], [-5.05, 5.77, 33.89], [1.77, 2.02, 33.13], [-0.83, 1.97, 31.96], [5.98, 5.76, 31.12], [3.64, 3.97, 31.1], [1.29, 2.14, 30.94], [0.19, 0.31, 29.98]], "relaxed_positions_A": [[5.87, 4.55, 7.3], [-3.91, 5.73, 6.56], [-3.91, 7.0, 8.68], [-1.95, 8.34, 8.83], [-1.95, 9.71, 10.78], [-3.91, 5.6, 10.72], [-3.91, 7.0, 12.71], [-1.96, 8.34, 12.71], [-1.96, 9.68, 14.66], [-3.91, 5.56, 14.66], [-3.91, 7.0, 16.62], [-1.96, 8.34, 16.62], [-1.96, 9.68, 18.58], [-3.91, 5.56, 18.58], [-3.91, 7.0, 20.53], [-1.96, 8.34, 20.53], [-1.96, 9.68, 22.49], [-3.91, 5.56, 22.49], [-3.9, 7.0, 24.45], [-1.97, 8.33, 24.43], [5.77, 4.1, 26.38], [-3.82, 5.52, 26.37], [-3.94, 7.01, 28.28], [-2.05, 8.48, 28.42], [1.96, 4.55, 7.3], [0.0, 0.17, 6.56], [0.01, 1.43, 8.68], [1.96, 2.78, 8.83], [1.96, 4.15, 10.78], [0.0, 0.04, 10.72], [0.0, 1.44, 12.71], [1.96, 2.78, 12.71], [1.96, 4.12, 14.66], [0.0, 0.0, 14.66], [0.0, 1.44, 16.62], [1.96, 2.78, 16.62], [1.96, 4.12, 18.58], [0.0, 0.0, 18.58], [0.0, 1.44, 20.53], [1.96, 2.78, 20.53], [1.96, 4.12, 22.49], [0.0, 0.0, 22.49], [-0.02, 1.46, 24.43], [1.96, 2.79, 24.44], [1.93, 4.09, 26.43], [-0.06, 11.03, 26.28], [0.03, 1.26, 28.23], [1.91, 2.65, 28.26], [-5.87, 4.55, 7.3], [0.0, 5.73, 6.56], [0.01, 7.0, 8.68], [1.96, 8.34, 8.83], [1.96, 9.71, 10.78], [0.0, 5.6, 10.72], [0.0, 7.0, 12.71], [1.96, 8.34, 12.71], [1.96, 9.68, 14.66], [0.0, 5.56, 14.66], [0.0, 7.0, 16.62], [1.96, 8.34, 16.62], [1.96, 9.68, 18.58], [0.0, 5.56, 18.58], [0.0, 7.0, 20.53], [1.96, 8.34, 20.53], [1.96, 9.68, 22.49], [0.0, 5.56, 22.49], [-0.01, 6.96, 24.51], [1.96, 8.29, 24.37], [-5.84, 4.21, 26.15], [0.01, 5.58, 26.57], [0.02, 7.44, 28.24], [1.97, 8.69, 28.15], [-1.96, 4.55, 7.3], [3.91, 5.73, 6.56], [3.92, 7.0, 8.68], [-1.95, 2.78, 8.83], [-1.95, 4.15, 10.78], [3.92, 5.6, 10.72], [3.91, 7.0, 12.71], [-1.96, 2.78, 12.71], [-1.96, 4.12, 14.66], [3.91, 5.56, 14.66], [3.91, 7.0, 16.62], [-1.96, 2.78, 16.62], [-1.96, 4.12, 18.58], [3.91, 5.56, 18.58], [3.91, 7.0, 20.53], [-1.96, 2.78, 20.53], [-1.96, 4.12, 22.49], [3.91, 5.56, 22.49], [3.92, 6.97, 24.49], [-1.96, 2.79, 24.46], [-1.88, 4.06, 26.46], [3.86, 5.58, 26.54], [3.86, 7.36, 28.28], [-1.85, 2.76, 28.47], [0.39, 3.94, 49.31], [-0.63, 5.79, 48.71], [-3.1, 3.93, 48.79], [2.41, 3.94, 48.35], [1.43, 5.79, 47.6], [-1.18, 5.79, 46.52], [-2.22, 3.93, 45.79], [3.27, 3.93, 45.59], [0.9, 5.79, 45.44], [-0.14, 3.94, 44.74], [-2.67, 3.91, 43.5], [-3.7, 5.74, 42.77], [1.77, 5.79, 42.65], [-0.57, 3.98, 42.53], [-1.61, 5.81, 41.8], [-4.17, 5.76, 40.59], [2.62, 5.74, 39.86], [0.28, 3.93, 39.74], [-2.07, 5.83, 39.62], [-3.11, 3.95, 38.89], [2.16, 5.76, 37.68], [1.13, 3.89, 36.95], [-1.22, 5.79, 36.83], [-3.56, 3.98, 36.71], [3.22, 3.95, 35.98], [0.66, 3.9, 34.78], [-0.36, 5.79, 34.1], [-2.74, 3.93, 33.88], [2.77, 3.93, 33.8], [1.73, 5.81, 33.18], [-0.87, 5.85, 31.99], [-1.73, 3.9, 31.17], [3.64, 7.55, 30.94], [1.27, 5.76, 31.06], [0.31, 3.97, 30.63], [0.39, 7.64, 49.31], [-0.63, 9.5, 48.71], [-3.1, 7.64, 48.79], [2.41, 7.64, 48.35], [1.43, 9.5, 47.6], [-1.18, 9.5, 46.52], [-2.22, 7.64, 45.79], [3.27, 7.64, 45.59], [0.9, 9.5, 45.44], [-0.14, 7.65, 44.74], [-2.67, 7.62, 43.5], [4.12, 3.89, 42.77], [1.77, 9.49, 42.65], [-0.57, 7.69, 42.53], [-1.61, 9.52, 41.8], [3.66, 3.91, 40.59], [-5.2, 3.89, 39.86], [0.28, 7.64, 39.74], [-2.07, 9.54, 39.62], [-3.11, 7.66, 38.89], [2.16, 9.47, 37.68], [1.13, 7.6, 36.95], [-1.22, 9.49, 36.83], [-3.56, 7.69, 36.71], [3.22, 7.66, 35.98], [0.68, 7.69, 34.78], [-0.33, 9.5, 34.03], [-2.71, 7.64, 33.92], [2.76, 7.67, 33.79], [1.77, 9.52, 32.96], [-0.78, 9.54, 31.85], [-1.84, 7.68, 31.18], [-4.08, 5.77, 30.55], [1.2, 9.51, 30.74], [0.25, 7.52, 30.27], [-7.43, 5.79, 49.31], [-0.63, 2.08, 48.71], [4.72, 5.79, 48.79], [-5.41, 5.79, 48.35], [1.43, 2.08, 47.6], [-1.18, 2.08, 46.52], [5.6, 5.79, 45.79], [-4.55, 5.79, 45.59], [0.9, 2.09, 45.44], [-0.14, 0.23, 44.74], [5.15, 5.76, 43.5], [4.12, 7.6, 42.77], [1.77, 2.08, 42.65], [7.25, 5.83, 42.53], [-1.61, 2.1, 41.8], [3.66, 7.62, 40.59], [2.62, 2.04, 39.86], [0.28, 0.23, 39.74], [-2.07, 2.12, 39.62], [4.72, 5.81, 38.89], [2.16, 2.06, 37.68], [-6.7, 5.74, 36.95], [-1.22, 2.08, 36.83], [4.26, 5.83, 36.71], [-4.6, 5.81, 35.98], [-7.12, 5.75, 34.78], [-0.33, 2.05, 34.07], [5.14, 5.79, 33.92], [-5.05, 5.78, 33.79], [1.77, 2.04, 33.1], [-0.82, 1.97, 31.94], [5.99, 5.77, 31.14], [3.64, 3.98, 31.07], [1.29, 2.15, 30.93], [0.2, 0.31, 30.01]], "largest_force_eV_per_A": 0.058}, "notes_on_the_results": {"warnings": ["In the slab of Er₂O₂Se, the elements' potentials have shifted from the bulk's by amounts that differ by 0.26 eV, and their mean places its edges."]}, "run_times": ["structure search with the learned potential PET-MAD and D3 (201 atoms): 347 s on 16 vCPUs (AMD EPYC).", "r²SCAN+rVV10 potentials and edges of a bulk crystal in our DFT code, 2 runs (4 to 5 atoms): 4 to 7 s each on 16 vCPUs (AMD EPYC, Intel Xeon).", "HSE06 band edges of a bulk crystal in our DFT code (4 atoms): 6 s on 16 vCPUs (AMD EPYC).", "HSE06 band edges of a bulk crystal in our DFT code (5 atoms): 28 s on 16 vCPUs (AMD EPYC).", "r²SCAN+rVV10 relaxation of a slab in our DFT code, 5 runs (96 to 201 atoms): 98 to 1,470 s each on 16 vCPUs (Intel Xeon).", "r²SCAN+rVV10 single point of a slab in our DFT code, 2 runs (201 atoms): 636 to 689 s each on 60 vCPUs (Intel Xeon).", "r²SCAN+rVV10 single point of a slab in our DFT code, 3 runs (96 to 105 atoms): 161 to 354 s each on 16 vCPUs (Intel Xeon)."]}